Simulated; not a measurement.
{"material": "R-3m Pt₃Te₄(0001) on I-42d ZnSnAs₂(110)", "family": "metals on semiconductors and insulators", "design": {"substrate": "ZnSnAs2", "film": "Pt3Te4", "fit": 1}, "method": "One abrupt interface between two stoichiometric slabs in vacuum, at 0 K, with the film strained to the substrate. Indices are on the axes of each space group's standard setting. Each crystal was relaxed beforehand in r²SCAN+rVV10 in VASP. The learned potential PET-MAD ranked its faces and endings, and with D3 chose the arrangement, and but for magnetic metals and some other magnets set the film's thinning and inner displacements and each slab's far face, which DFT holds as they are. r²SCAN+rVV10 in our DFT code (PAW, 480 eV, dipole correction) relaxed up to 6 Å on each side of the interface, and the same atoms of each slab alone, for up to three pairs of endings. The values are those of the pair with the highest work of separation less the cost of its two cuts, which is the potential's less what the bare slabs gain in DFT. Band edges are those of the unstrained bulk crystals in HSE06, plus any spin–orbit shift from r²SCAN in VASP, lined up by the atoms' potentials in each slab's middle, and followed to the interface along any field there.", "check_against_measurements": {"summary": "The barriers were compared with published measurements on 249 pairs, whatever face was measured and with a pair's two barriers related by its measured gap, and were 0.45 eV off for electrons and 0.53 for holes (root mean square), with the largest misses on wide gaps. Their differences between two substrates under one metal beat predicting none, though for electrons only narrowly without the gaps of over 5 eV, but those between two metals on one substrate didn't: they were 0.44 eV off against 0.38, though 70% of those measured at 0.2 eV or more had the right sign. The works were compared with those of 62 pairs, mostly from liquid drops on ceramics or glass and then raised by 28% (the median by which the solid metals' calculated surface energies exceed their liquids' measured surface tensions), and were 0.76 J/m² too high on average, most of all on nitrides, SiC and diamond, and their differences were worse than predicting none (1.04 against 0.54 J/m²). The dipole is unchecked. Where two metals' barriers were calculated to differ by 0.65 eV or more, the measured difference was typically a third of that, so a ranking of metals is the calculation's, and may not hold in real contacts. The 25 electron barriers that were calculated at 0.6 eV or less, with 1.5 eV or more for holes, were 0.5 eV too low on average. About a fifth of the library was added after this comparison: most of its magnets, ordered alloys and semimetals, every crystal of over 24 atoms, and those with Pr, Nd or a noble gas. Eleven electron barriers with those metals, seven of them Cr's, were then 0.77 eV off, or 0.43 without Cr on BN, which was 2.2 eV too low. Three more were stopped unfinished.", "properties": {"electron barrier": {"bar": "missed, with an error in a change of substrate of 0.63 eV, against a bar of 0.40 and 1.31 for predicting no change", "least_change_taken_as_resolved": "0.65 eV"}, "hole barrier": {"bar": "missed, with an error in a change of substrate of 0.80 eV, against a bar of 0.40 and 1.71 for predicting no change", "least_change_taken_as_resolved": "0.8 eV"}}, "failed": {"a barrier's change between two metals on one substrate": "an error of 0.44 eV, against a bar of 0.40 and 0.38 for predicting no change", "work of separation": "an error in a change of 1.04 J/m², against a bar of 0.45 and 0.54 for predicting no change"}}, "known_limit": "Against measurements of liquid metals on crystals with a gap, this method's works of separation did worse than predicting no change. They are those of ideal, clean faces, and can be many times the measured ones, above all on diamond, SiC and nitrides. Our DFT code often warns that a k-mesh, which is shifted off Γ, lacks the crystal's symmetry. For 107 bulk crystals with that warning, the HSE06 gaps were within 0.1 eV of VASP's. Its effect on the slabs is untested.", "warnings": ["Nothing tests how far the two crystals would react in time, or whether this interface could be grown. Other faces, endings or oxygen contents can give very different values."], "substrate": {"formula": "ZnSnAs2", "space_group": "I-42d", "lattice_lengths_A": [5.851, 5.851, 11.709], "face": "(110)", "cells_in_the_ending": 1, "outer_planes_before_relaxing": "ZnSnAs₂, ZnSnAs₂ at 2.2 Å", "on_the_relaxed_bare_face": "each element's outermost atom lies at a depth of 0.0 Å for As, 0.7 Å for Sn and 0.8 Å for Zn", "hse06_gap_eV": 0.64, "r2scan_rvv10_gap_without_spin_orbit_coupling_eV": 0.35, "spin_orbit_coupling_included": true, "bare_ionisation_energy_eV": 5.12, "bare_electron_affinity_eV": 4.48}, "film": {"formula": "Pt3Te4", "space_group": "R-3m", "lattice_lengths_A": [3.997, 3.997, 36.232], "face": "(0001)", "cells_in_the_ending": 1, "outer_planes_before_relaxing": "Te, Pt at 1.2 Å, Pt at 2.7 Å", "on_the_relaxed_bare_face": "each element's outermost atom lies at a depth of 0.0 Å for Te and 1.2 Å for Pt", "note": "The lattice lengths are the unstrained crystal's, and the bare levels the strained film's.", "bare_work_function_eV": 4.82}, "fit": "10 cells of Pt₃Te₄(0001) on 3 of ZnSnAs₂(110), with [10-10] along [1-11], in 145.3 Å² and 202 atoms; the film is strained by +3.5% and +1.4% in the plane and −3.1% along its normal", "values": {"electron_barrier_eV": 0.34, "hole_barrier_eV": 0.3, "work_of_separation_J_per_m2": 0.48, "shortest_distance_across_A": 2.76, "interface_dipole_eV": -0.0}, "standard_errors": {}, "definitions": {"electron_barrier_eV": "The substrate's conduction edge less the Fermi level.", "hole_barrier_eV": "The Fermi level less the substrate's valence edge.", "work_of_separation_J_per_m2": "The energy to part the interface into two relaxed slabs, with the film still strained.", "shortest_distance_across_A": "The shortest distance between an atom of the substrate and one of the film.", "interface_dipole_eV": "How far joining raises the film's levels against the substrate's, from where a common vacuum level puts them."}, "search": ["the learned potential PET-MAD, with D3's dispersion, relaxed 32 placings of 2 pairs of endings, and has a work of separation of 0.47 J/m² for this one", "ZnSnAs₂ ends, before relaxing and in one cell of its face, in ZnSnAs₂, ZnSnAs₂ at 2.2 Å", "Pt₃Te₄ ends, before relaxing and in one cell of its face, in Te, Pt at 1.2 Å, Pt at 2.7 Å"], "other_endings": ["in the same DFT with Pt₃Te₄ ending in Te, Pt at 1.4 Å, Te at 2.8 Å, which ranks 0.12 J/m² behind: electron barrier 0.31 eV, hole barrier 0.33 eV, dipole −0.11 eV and work of separation 0.37 J/m², with a bare work function of 4.68 eV for Pt₃Te₄ and Te–As nearest across (its joined cell's furthest atom, of Zn, moved 0.67 Å)"], "bonding": "shortest distance across 2.76 Å (Te–As, the film's atom first); contacts within 1.17 times their covalent radii and 0.7 Å of both atoms' shortest: Te–As 1.4 per nm² at 2.76–2.77 Å, Te–Zn 0.7 per nm² at 2.93 Å, Te–Sn 2.1 per nm² at 2.97–3.21 Å", "structure": {"cell_A": [[7.169, 0.0, 0.0], [-0.013, 20.272, 0.0], [0.0, 0.0, 46.08]], "symbols": "As Zn Sn As As Zn Sn As As Zn Sn As As Zn Sn As As Zn Sn As As Zn Sn As As Zn Sn As As Zn Sn As As Zn Sn As As Zn Sn As As Zn Sn As As Zn Sn As As Zn Sn As As Zn Sn As As Zn Sn As As Zn Sn As As Zn Sn As As Zn Sn As As Zn Sn As As Zn Sn As As Zn Sn As As Zn Sn As As Zn Sn As As Zn Sn As As Zn Sn As As Zn Sn As As Zn Sn As As Zn Sn As As Zn Sn As As Zn Sn As As Zn Sn As As Zn Sn As As Zn Sn As Te Pt Te Te Pt Pt Te Te Pt Te Te Pt Pt Te Te Pt Te Te Pt Pt Te Te Pt Te Te Pt Pt Te Te Pt Te Te Pt Pt Te Te Pt Te Te Pt Pt Te Te Pt Te Te Pt Pt Te Te Pt Te Te Pt Pt Te Te Pt Te Te Pt Pt Te Te Pt Te Te Pt Pt Te", "substrate_atoms": 132, "positions_from_the_learned_potential_A": [[4.86, 4.08, 6.74], [2.67, 3.09, 7.4], [0.36, 20.1, 7.37], [2.6, 0.79, 6.69], [1.25, 4.32, 8.92], [3.51, 0.04, 8.87], [5.98, 3.35, 8.99], [5.87, 0.74, 9.13], [2.34, 0.76, 10.96], [-0.0, 20.26, 11.1], [2.39, 3.39, 11.08], [4.85, 4.29, 11.18], [6.03, 0.92, 13.04], [5.97, 3.38, 13.14], [3.58, 0.0, 13.14], [1.14, 4.14, 13.24], [4.72, 4.14, 15.11], [2.39, 3.38, 15.21], [-0.0, 0.0, 15.21], [2.45, 0.92, 15.31], [1.25, 4.3, 17.18], [3.58, -0.0, 17.28], [5.97, 3.38, 17.28], [5.92, 0.77, 17.37], [2.33, 0.77, 19.25], [-0.0, 0.0, 19.35], [2.39, 3.38, 19.35], [4.83, 4.3, 19.44], [6.03, 0.92, 21.32], [5.97, 3.38, 21.41], [3.58, 0.0, 21.41], [1.14, 4.14, 21.51], [4.72, 4.12, 23.35], [2.4, 3.36, 23.46], [0.02, 0.01, 23.51], [2.48, 0.92, 23.64], [1.27, 4.29, 25.43], [1.16, 6.71, 25.56], [6.0, 3.37, 25.52], [6.0, 0.74, 25.74], [2.43, 0.89, 27.64], [0.24, 20.04, 27.51], [2.29, 3.55, 27.76], [4.92, 4.2, 27.7], [2.46, 10.83, 6.74], [0.28, 9.85, 7.4], [5.15, 6.59, 7.37], [0.21, 7.55, 6.69], [6.02, 11.08, 8.92], [1.11, 6.8, 8.87], [3.59, 10.11, 8.99], [3.48, 7.49, 9.13], [7.12, 7.52, 10.96], [4.78, 6.75, 11.1], [0.0, 10.14, 11.08], [2.46, 11.05, 11.18], [3.64, 7.68, 13.04], [3.58, 10.14, 13.14], [1.19, 6.76, 13.14], [5.91, 10.9, 13.24], [2.33, 10.9, 15.11], [-0.01, 10.14, 15.21], [4.77, 6.76, 15.21], [0.05, 7.68, 15.31], [6.02, 11.06, 17.18], [1.19, 6.76, 17.28], [3.58, 10.14, 17.28], [3.52, 7.52, 17.37], [7.11, 7.52, 19.25], [4.77, 6.76, 19.35], [-0.01, 10.14, 19.35], [2.44, 11.06, 19.44], [3.64, 7.68, 21.32], [3.58, 10.14, 21.41], [1.19, 6.76, 21.41], [5.91, 10.9, 21.51], [2.31, 10.89, 23.34], [7.16, 10.13, 23.46], [4.75, 6.73, 23.48], [0.02, 7.69, 23.61], [6.0, 11.09, 25.39], [5.92, 13.54, 25.54], [3.56, 10.14, 25.51], [3.46, 7.53, 25.62], [7.12, 7.62, 27.62], [5.01, 6.54, 27.16], [0.02, 10.25, 27.55], [2.51, 11.06, 27.7], [0.07, 17.59, 6.74], [5.05, 16.6, 7.4], [2.76, 13.34, 7.37], [4.98, 14.3, 6.69], [3.63, 17.84, 8.92], [5.89, 13.56, 8.87], [1.2, 16.86, 8.99], [1.08, 14.25, 9.13], [4.73, 14.28, 10.96], [2.39, 13.5, 11.1], [4.78, 16.9, 11.08], [0.06, 17.81, 11.18], [1.24, 14.44, 13.04], [1.18, 16.89, 13.14], [5.97, 13.51, 13.14], [3.52, 17.66, 13.24], [7.1, 17.66, 15.11], [4.77, 16.89, 15.21], [2.38, 13.51, 15.21], [4.83, 14.44, 15.31], [3.63, 17.82, 17.18], [5.97, 13.51, 17.28], [1.18, 16.89, 17.28], [1.13, 14.28, 17.37], [4.71, 14.28, 19.25], [2.38, 13.51, 19.35], [4.77, 16.89, 19.35], [0.05, 17.82, 19.44], [1.24, 14.44, 21.32], [1.18, 16.89, 21.41], [5.97, 13.51, 21.41], [3.52, 17.66, 21.51], [7.07, 17.68, 23.31], [4.75, 16.92, 23.49], [2.39, 13.51, 23.46], [4.82, 14.47, 23.56], [3.6, 17.84, 25.45], [3.66, 0.01, 25.66], [1.15, 16.89, 25.45], [1.11, 14.27, 25.61], [4.98, 14.19, 27.67], [2.78, 13.44, 27.14], [4.77, 16.77, 27.53], [0.12, 17.6, 27.69], [3.4, 1.25, 39.39], [2.19, 3.27, 38.05], [4.57, 3.27, 36.71], [3.39, 1.26, 34.01], [2.16, 3.29, 32.87], [0.95, 1.27, 31.47], [3.28, 1.18, 30.28], [3.4, 5.3, 39.39], [2.19, 7.33, 38.05], [4.56, 7.33, 36.71], [3.35, 5.32, 34.06], [2.14, 7.33, 32.85], [0.91, 5.26, 31.47], [3.23, 5.28, 30.31], [6.98, 3.27, 39.39], [5.77, 5.3, 38.05], [0.98, 5.3, 36.71], [6.95, 3.25, 34.01], [5.7, 5.27, 32.87], [4.55, 3.29, 31.41], [6.94, 3.26, 30.21], [3.4, 9.35, 39.39], [2.18, 11.38, 38.05], [4.56, 11.38, 36.71], [3.35, 9.36, 34.02], [2.12, 11.38, 32.86], [0.94, 9.37, 31.42], [3.29, 9.35, 30.24], [6.98, 7.33, 39.39], [5.77, 9.35, 38.05], [0.98, 9.35, 36.71], [6.93, 7.31, 34.0], [5.71, 9.35, 32.85], [4.48, 7.32, 31.42], [6.9, 7.32, 30.35], [3.39, 13.41, 39.39], [2.18, 15.43, 38.05], [4.56, 15.44, 36.71], [3.31, 13.4, 34.05], [2.09, 15.43, 32.86], [0.89, 13.42, 31.45], [3.26, 13.45, 30.34], [6.98, 11.38, 39.39], [5.77, 13.41, 38.05], [0.98, 13.41, 36.71], [6.92, 11.37, 34.02], [5.67, 13.41, 32.88], [4.45, 11.37, 31.43], [6.82, 11.36, 30.28], [3.39, 17.46, 39.39], [2.18, 19.49, 38.05], [4.56, 19.49, 36.71], [3.37, 17.44, 34.0], [2.16, 19.48, 32.87], [0.93, 17.47, 31.43], [3.37, 17.41, 30.19], [6.98, 15.44, 39.39], [5.76, 17.46, 38.05], [0.97, 17.46, 36.71], [6.91, 15.43, 34.06], [5.75, 17.47, 32.87], [4.51, 15.44, 31.49], [6.87, 15.44, 30.32], [6.97, 19.49, 39.39], [5.77, 1.24, 38.05], [0.98, 1.25, 36.71], [6.96, 19.5, 34.04], [5.74, 1.23, 32.82], [4.53, 19.44, 31.41], [6.89, 19.56, 30.31]], "relaxed_positions_A": [[4.86, 4.08, 6.74], [2.67, 3.09, 7.4], [0.36, 20.1, 7.37], [2.6, 0.79, 6.69], [1.25, 4.32, 8.92], [3.51, 0.04, 8.87], [5.98, 3.35, 8.99], [5.87, 0.74, 9.13], [2.34, 0.76, 10.96], [-0.0, 20.26, 11.1], [2.39, 3.39, 11.08], [4.85, 4.29, 11.18], [6.03, 0.92, 13.04], [5.97, 3.38, 13.14], [3.58, 0.0, 13.14], [1.14, 4.14, 13.24], [4.72, 4.14, 15.11], [2.39, 3.38, 15.21], [0.0, 0.0, 15.21], [2.45, 0.92, 15.31], [1.25, 4.3, 17.18], [3.58, 0.0, 17.28], [5.97, 3.38, 17.28], [5.92, 0.77, 17.37], [2.33, 0.77, 19.25], [0.0, 0.0, 19.35], [2.39, 3.38, 19.35], [4.83, 4.3, 19.44], [6.03, 0.92, 21.32], [5.97, 3.38, 21.41], [3.58, 0.0, 21.41], [1.14, 4.14, 21.51], [4.73, 4.12, 23.36], [2.41, 3.36, 23.47], [0.01, 0.0, 23.5], [2.48, 0.91, 23.64], [1.27, 4.3, 25.42], [1.16, 6.71, 25.55], [6.01, 3.37, 25.52], [5.99, 0.74, 25.73], [2.41, 0.91, 27.67], [0.25, 20.02, 27.49], [2.29, 3.57, 27.74], [4.91, 4.19, 27.7], [2.46, 10.83, 6.74], [0.28, 9.85, 7.4], [5.15, 6.59, 7.37], [0.21, 7.55, 6.69], [6.02, 11.08, 8.92], [1.11, 6.8, 8.87], [3.59, 10.11, 8.99], [3.48, 7.49, 9.13], [7.12, 7.52, 10.96], [4.78, 6.75, 11.1], [0.0, 10.14, 11.08], [2.46, 11.05, 11.18], [3.64, 7.68, 13.04], [3.58, 10.14, 13.14], [1.19, 6.76, 13.14], [5.91, 10.9, 13.24], [2.33, 10.9, 15.11], [-0.01, 10.14, 15.21], [4.77, 6.76, 15.21], [0.05, 7.68, 15.31], [6.02, 11.06, 17.18], [1.19, 6.76, 17.28], [3.58, 10.14, 17.28], [3.52, 7.52, 17.37], [7.11, 7.52, 19.25], [4.77, 6.76, 19.35], [-0.01, 10.14, 19.35], [2.44, 11.06, 19.44], [3.64, 7.68, 21.32], [3.58, 10.14, 21.41], [1.19, 6.76, 21.41], [5.91, 10.9, 21.51], [2.32, 10.89, 23.36], [7.17, 10.13, 23.47], [4.75, 6.73, 23.47], [0.03, 7.69, 23.6], [6.0, 11.1, 25.4], [5.93, 13.55, 25.52], [3.58, 10.13, 25.52], [3.46, 7.52, 25.62], [7.14, 7.6, 27.62], [5.02, 6.54, 27.16], [0.02, 10.24, 27.56], [2.51, 11.07, 27.69], [0.07, 17.59, 6.74], [5.05, 16.6, 7.4], [2.76, 13.34, 7.37], [4.98, 14.3, 6.69], [3.63, 17.84, 8.92], [5.89, 13.56, 8.87], [1.2, 16.86, 8.99], [1.08, 14.25, 9.13], [4.73, 14.28, 10.96], [2.39, 13.5, 11.1], [4.78, 16.9, 11.08], [0.06, 17.81, 11.18], [1.24, 14.44, 13.04], [1.18, 16.89, 13.14], [5.97, 13.51, 13.14], [3.52, 17.66, 13.24], [7.1, 17.66, 15.11], [4.77, 16.89, 15.21], [2.38, 13.51, 15.21], [4.83, 14.44, 15.31], [3.63, 17.82, 17.18], [5.97, 13.51, 17.28], [1.18, 16.89, 17.28], [1.13, 14.28, 17.37], [4.71, 14.28, 19.25], [2.38, 13.51, 19.35], [4.77, 16.89, 19.35], [0.05, 17.82, 19.44], [1.24, 14.44, 21.32], [1.18, 16.89, 21.41], [5.97, 13.51, 21.41], [3.52, 17.66, 21.51], [7.07, 17.67, 23.32], [4.75, 16.92, 23.49], [2.39, 13.5, 23.46], [4.82, 14.47, 23.56], [3.59, 17.85, 25.45], [3.64, 0.03, 25.67], [1.15, 16.89, 25.45], [1.11, 14.28, 25.6], [4.98, 14.18, 27.68], [2.78, 13.44, 27.12], [4.78, 16.76, 27.51], [0.12, 17.59, 27.7], [3.44, 1.23, 39.34], [2.23, 3.26, 37.99], [4.61, 3.26, 36.66], [3.38, 1.25, 34.02], [2.17, 3.28, 32.87], [0.97, 1.28, 31.48], [3.29, 1.15, 30.29], [3.44, 5.29, 39.34], [2.23, 7.31, 37.99], [4.61, 7.32, 36.66], [3.33, 5.33, 34.07], [2.14, 7.34, 32.85], [0.89, 5.27, 31.5], [3.2, 5.26, 30.32], [7.03, 3.26, 39.34], [5.82, 5.29, 37.99], [1.03, 5.29, 36.66], [6.94, 3.26, 33.97], [5.67, 5.27, 32.86], [4.54, 3.26, 31.4], [6.95, 3.28, 30.2], [3.44, 9.34, 39.34], [2.23, 11.37, 37.99], [4.61, 11.37, 36.66], [3.35, 9.36, 34.01], [2.12, 11.39, 32.86], [0.94, 9.38, 31.43], [3.29, 9.38, 30.25], [7.03, 7.32, 39.34], [5.81, 9.34, 37.99], [1.02, 9.34, 36.66], [6.92, 7.29, 34.0], [5.7, 9.34, 32.85], [4.48, 7.33, 31.4], [6.9, 7.32, 30.36], [3.44, 13.4, 39.34], [2.23, 15.42, 37.99], [4.6, 15.42, 36.66], [3.32, 13.41, 34.05], [2.09, 15.42, 32.85], [0.9, 13.41, 31.43], [3.29, 13.45, 30.35], [7.02, 11.37, 39.34], [5.81, 13.4, 37.99], [1.02, 13.4, 36.66], [6.92, 11.36, 34.02], [5.69, 13.41, 32.89], [4.48, 11.38, 31.45], [6.82, 11.36, 30.28], [3.43, 17.45, 39.34], [2.22, 19.48, 37.99], [4.6, 19.48, 36.66], [3.36, 17.43, 33.98], [2.15, 19.48, 32.87], [0.92, 17.47, 31.43], [3.36, 17.41, 30.17], [7.02, 15.42, 39.34], [5.81, 17.45, 37.99], [1.02, 17.45, 36.66], [6.91, 15.43, 34.06], [5.76, 17.47, 32.88], [4.52, 15.44, 31.5], [6.87, 15.43, 30.32], [7.02, 19.48, 39.34], [5.82, 1.23, 37.99], [1.03, 1.23, 36.66], [6.95, 19.51, 34.05], [5.73, 1.23, 32.82], [4.52, 19.43, 31.42], [6.89, 19.57, 30.33]], "largest_force_eV_per_A": 0.039}, "run_times": ["structure search with the learned potential PET-MAD and D3 (202 atoms): 284 s on 16 vCPUs (AMD EPYC).", "r²SCAN+rVV10 potentials and edges of a bulk crystal in our DFT code (8 atoms): 6 s on 16 vCPUs (AMD EPYC).", "HSE06 band edges of a bulk crystal in our DFT code (8 atoms): 9 s on 16 vCPUs (AMD EPYC).", "r²SCAN+rVV10 relaxation of a slab in our DFT code, 5 runs (70 to 202 atoms): 124 to 1,120 s each on 16 vCPUs (AMD EPYC, Intel Xeon).", "r²SCAN+rVV10 single point of a slab in our DFT code, 2 runs (202 atoms): 365 to 813 s each on 60 vCPUs (AMD EPYC).", "r²SCAN+rVV10 single point of a slab in our DFT code, 3 runs (70 to 132 atoms): 90 to 844 s each on 16 vCPUs (AMD EPYC, Intel Xeon)."]}